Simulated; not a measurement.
{"material": "P6₃mc CdSe(0001)B on F-43m InAs(111)A", "family": "junctions of semiconductors and insulators", "design": {"substrate": "InAs", "film": "CdSe", "fit": 1}, "method": "One abrupt interface between two stoichiometric slabs in vacuum, at 0 K, with the film strained to the substrate. Each crystal was relaxed beforehand in r²SCAN+rVV10 in VASP. The learned potential PET-MAD ranked its faces and endings, and with D3 chose the arrangement, and but for a ferromagnet set the film's thinning and inner displacements and each slab's far face, which DFT holds as they are. r²SCAN+rVV10 in our DFT code (PAW, 480 eV, dipole correction) relaxed up to 6 Å on each side of the interface, and the same atoms of each slab alone, for up to three pairs of endings. The values are those of the pair with the highest work of separation less what its two cuts cost in the potential. Band edges are those of the unstrained bulk crystals in HSE06, plus any spin–orbit shift from r²SCAN in VASP, lined up by the atoms' potentials in each slab's middle, and followed to the interface along any field there.", "check_against_measurements": {"summary": "The valence offsets were compared with published measurements on 103 pairs, whatever face was measured, and the conduction offsets on 40, many of them derived from measured gaps. They were 0.91 and 0.93 eV off (root mean square). Half of the valence offsets were within 0.38 eV, but 19 missed by over 1 eV, and the worst by 3.9 eV. Sorted afterwards, those with a face that is said to be made neutral by a partly filled plane, or with a warning of a field, did no better than predicting no change, and those with a gap of over 6 eV were about 1.2 eV off. The work and the dipole are unchecked. About a fifth of the library was added after this comparison: most of its magnets, ordered alloys and semimetals, every crystal of over 24 atoms, and those with Pr, Nd or a noble gas.", "properties": {"valence offset": {"bar": "missed, with a mean error in a change of 0.92 eV, against a bar of 0.35 and 1.76 for predicting no change", "least_change_taken_as_resolved": "0.95 eV"}, "conduction offset": {"bar": "missed, with a mean error in a change of 0.70 eV, against a bar of 0.35 and 1.42 for predicting no change", "least_change_taken_as_resolved": "0.95 eV"}}}, "known_limit": "Our DFT code often warns that a k-mesh, which is shifted off Γ, lacks the crystal's symmetry. For 107 bulk crystals with that warning, the HSE06 gaps were within 0.1 eV of VASP's. Its effect on the slabs is untested.", "warnings": ["InAs's bare levels, and so the dipole, are those of its partly filled plane, and may be far from a real surface's.", "Nothing tests whether the two crystals would react, or whether this interface could be grown. Other faces, endings or oxygen contents can give very different values."], "caution": "Some of these results are doubtful; see the notes after them.", "substrate": {"formula": "InAs", "space_group": "F-43m", "lattice_lengths_A": [6.088, 6.088, 6.088], "face": "(111)A", "cells_in_the_ending": 4, "outer_planes_before_relaxing": "As, In₄ at 2.6 Å", "hse06_gap_eV": 0.29, "spin_orbit_coupling_included": true, "bare_ionisation_energy_eV": 5.23, "bare_electron_affinity_eV": 4.94}, "film": {"formula": "CdSe", "space_group": "P6_3mc", "lattice_lengths_A": [4.328, 4.328, 7.049], "face": "(0001)B", "cells_in_the_ending": 4, "outer_planes_before_relaxing": "Se₃, Cd₄ at 0.9 Å", "hse06_gap_eV": 1.46, "spin_orbit_coupling_included": true, "bare_ionisation_energy_eV": 6.48, "bare_electron_affinity_eV": 5.03}, "fit": "4 cells of CdSe(0001)B on 4 of InAs(111)A, with [2-1-10] along [10-1], in 64.2 Å² and 112 atoms; the film is strained by −0.5% and −0.5% in the plane and +0.5% along its normal", "values": {"valence_offset_eV": -0.65, "conduction_offset_eV": 0.52, "work_of_separation_J_per_m2": 1.6, "shortest_distance_across_A": 2.54, "interface_dipole_eV": 0.61, "alignment": "straddling (type I), with the lower conduction edge in InAs and the higher valence edge in InAs"}, "standard_errors": {"valence_offset_eV": 0.2, "conduction_offset_eV": 0.2}, "definitions": {"valence_offset_eV": "The film's valence edge less the substrate's.", "conduction_offset_eV": "The film's conduction edge less the substrate's.", "work_of_separation_J_per_m2": "The energy to part the interface into two relaxed slabs, with the film still strained.", "shortest_distance_across_A": "The shortest distance between an atom of the substrate and one of the film.", "interface_dipole_eV": "How far joining raises the film's levels against the substrate's, from where a common vacuum level puts them.", "standard_errors": "Rough allowances for tied endings, a field in a slab or charge in r²SCAN's bands. They aren't statistical, and leave out the method's own error."}, "search": ["the learned potential PET-MAD, with D3's dispersion, relaxed 32 placings, and has a work of separation of 1.59 J/m² for this one", "InAs(111)A is made neutral by a partly filled outer plane, and ends, before relaxing and in 4 cells of its face, in As, In₄ at 2.6 Å", "CdSe(0001)B is made neutral by a partly filled outer plane, and ends, before relaxing and in 4 cells of its face, in Se₃, Cd₄ at 0.9 Å"], "other_endings": [], "bonding": "shortest distance across 2.54 Å (Cd–As, the film's atom first); contacts within 1.17 times their covalent radii and 0.7 Å of both atoms' shortest: Cd–As 4.7 per nm² at 2.54 Å, Se–In 4.7 per nm² at 2.64 Å", "structure": {"cell_A": [[8.609, 0.0, 0.0], [-4.305, 7.456, 0.0], [0.0, 0.0, 64.0]], "symbols": "As As As In In In In As As As As In In In In As As As As In In In In As As As As In In In In As As As As In In In In As As As As In In In In As As As As In In In In As Se Cd Cd Cd Cd Se Se Se Se Cd Cd Cd Cd Se Se Se Se Cd Cd Cd Cd Se Se Se Se Cd Cd Cd Cd Se Se Se Se Cd Cd Cd Cd Se Se Se Se Cd Cd Cd Cd Se Se Se Se Cd Cd Cd Cd Se Se Se", "substrate_atoms": 56, "positions_from_the_learned_potential_A": [[2.1, 6.25, 6.97], [4.31, 2.42, 6.97], [-2.09, 6.24, 6.97], [4.31, 6.98, 8.14], [6.05, 3.96, 8.14], [0.0, 7.45, 8.14], [2.57, 3.97, 8.15], [0.0, 0.02, 10.73], [-2.14, 3.71, 10.73], [0.0, 7.45, 10.77], [2.14, 3.71, 10.74], [2.17, 1.23, 11.62], [-0.0, 4.98, 11.62], [6.44, 1.23, 11.62], [4.3, 4.97, 11.63], [2.15, 1.24, 14.25], [-0.0, 4.97, 14.25], [6.46, 1.24, 14.25], [4.3, 4.97, 14.25], [4.3, 2.49, 15.13], [2.15, 6.21, 15.13], [0.0, 2.49, 15.13], [-2.15, 6.21, 15.13], [4.3, 2.49, 17.77], [2.15, 6.21, 17.77], [0.0, 2.49, 17.77], [-2.15, 6.21, 17.77], [-2.15, 3.73, 18.65], [4.3, 7.46, 18.65], [2.15, 3.73, 18.65], [-0.0, 7.46, 18.65], [-2.15, 3.73, 21.28], [4.3, 7.46, 21.28], [2.15, 3.73, 21.28], [-0.0, 7.46, 21.28], [0.0, 4.97, 22.16], [2.15, 1.24, 22.16], [4.3, 4.97, 22.16], [6.46, 1.24, 22.16], [0.0, 4.97, 24.8], [2.15, 1.24, 24.8], [4.3, 4.97, 24.8], [6.46, 1.24, 24.8], [2.15, 6.22, 25.66], [4.31, 2.48, 25.66], [-2.15, 6.21, 25.67], [-0.0, 2.48, 25.66], [2.16, 6.19, 28.29], [4.29, 2.5, 28.3], [-2.15, 6.22, 28.32], [0.02, 2.5, 28.29], [8.6, 0.01, 29.12], [6.46, 3.71, 29.12], [4.33, 0.01, 29.12], [2.16, 3.73, 29.23], [2.16, 3.73, 31.78], [4.2, 5.09, 57.03], [4.34, 4.97, 54.63], [0.03, 4.83, 53.11], [6.6, 1.31, 53.11], [2.06, 1.31, 53.1], [2.38, 3.84, 52.97], [6.29, 3.84, 52.99], [0.02, 7.45, 53.02], [4.33, 7.23, 52.97], [2.21, 3.73, 50.29], [-2.15, 3.73, 50.3], [0.03, 7.45, 50.31], [-4.27, 7.42, 50.29], [4.33, 4.96, 49.43], [0.03, 4.96, 49.43], [6.49, 1.24, 49.43], [2.18, 1.24, 49.43], [4.34, 4.96, 46.79], [0.03, 4.96, 46.79], [6.49, 1.23, 46.79], [2.18, 1.23, 46.79], [2.18, 3.72, 45.89], [-2.12, 3.72, 45.89], [0.03, 7.45, 45.89], [-4.27, 7.45, 45.89], [2.18, 3.72, 43.24], [-2.12, 3.72, 43.24], [0.03, 7.45, 43.24], [-4.27, 7.45, 43.24], [4.33, 4.96, 42.35], [0.03, 4.96, 42.35], [6.49, 1.24, 42.35], [2.18, 1.24, 42.35], [4.34, 4.96, 39.7], [0.03, 4.96, 39.7], [6.49, 1.23, 39.7], [2.18, 1.23, 39.7], [2.18, 3.72, 38.81], [-2.12, 3.72, 38.81], [0.03, 7.45, 38.81], [-4.27, 7.45, 38.81], [2.17, 3.73, 36.15], [-2.13, 3.73, 36.16], [0.02, 7.45, 36.16], [-4.28, 7.45, 36.16], [4.33, 4.97, 35.28], [0.01, 4.97, 35.28], [6.48, 1.24, 35.25], [2.17, 1.23, 35.28], [4.24, 4.93, 32.63], [0.1, 4.92, 32.63], [6.47, 1.25, 32.61], [2.17, 1.34, 32.63], [-2.14, 3.75, 31.76], [-0.0, 7.45, 31.76], [-4.27, 7.45, 31.76]], "relaxed_positions_A": [[2.1, 6.25, 6.97], [4.31, 2.42, 6.97], [-2.09, 6.24, 6.97], [4.31, 6.98, 8.14], [6.05, 3.96, 8.14], [0.0, 7.45, 8.14], [2.57, 3.97, 8.15], [0.0, 0.02, 10.73], [-2.14, 3.71, 10.73], [0.0, 7.45, 10.77], [2.14, 3.71, 10.74], [2.17, 1.23, 11.62], [-0.0, 4.98, 11.62], [6.44, 1.23, 11.62], [4.3, 4.97, 11.63], [2.15, 1.24, 14.25], [0.0, 4.97, 14.25], [6.46, 1.24, 14.25], [4.3, 4.97, 14.25], [4.3, 2.49, 15.13], [2.15, 6.21, 15.13], [0.0, 2.49, 15.13], [-2.15, 6.21, 15.13], [4.3, 2.49, 17.77], [2.15, 6.21, 17.77], [0.0, 2.49, 17.77], [-2.15, 6.21, 17.77], [-2.15, 3.73, 18.65], [4.3, 7.46, 18.65], [2.15, 3.73, 18.65], [0.0, 7.46, 18.65], [-2.15, 3.73, 21.28], [4.3, 7.46, 21.28], [2.15, 3.73, 21.28], [0.0, 7.46, 21.28], [0.0, 4.97, 22.16], [2.15, 1.24, 22.16], [4.3, 4.97, 22.16], [6.46, 1.24, 22.16], [0.0, 4.97, 24.8], [2.15, 1.24, 24.8], [4.3, 4.97, 24.8], [6.46, 1.24, 24.8], [2.15, 6.22, 25.66], [4.31, 2.48, 25.66], [-2.15, 6.21, 25.67], [-0.0, 2.48, 25.66], [2.16, 6.19, 28.29], [4.29, 2.5, 28.3], [-2.15, 6.22, 28.32], [0.02, 2.5, 28.29], [8.6, 0.01, 29.12], [6.46, 3.71, 29.12], [4.33, 0.01, 29.12], [2.16, 3.73, 29.23], [2.16, 3.73, 31.78], [4.2, 5.09, 57.03], [4.34, 4.97, 54.63], [0.03, 4.83, 53.11], [6.6, 1.31, 53.11], [2.06, 1.31, 53.1], [2.38, 3.84, 52.97], [6.29, 3.84, 52.99], [0.02, 7.45, 53.02], [4.33, 7.23, 52.97], [2.21, 3.73, 50.29], [-2.15, 3.73, 50.3], [0.03, 7.45, 50.31], [-4.27, 7.42, 50.29], [4.33, 4.96, 49.43], [0.03, 4.96, 49.43], [6.49, 1.24, 49.43], [2.18, 1.24, 49.43], [4.34, 4.96, 46.79], [0.03, 4.96, 46.79], [6.49, 1.23, 46.79], [2.18, 1.23, 46.79], [2.18, 3.72, 45.89], [-2.12, 3.72, 45.89], [0.03, 7.45, 45.89], [-4.27, 7.45, 45.89], [2.18, 3.72, 43.24], [-2.12, 3.72, 43.24], [0.03, 7.45, 43.24], [-4.27, 7.45, 43.24], [4.33, 4.96, 42.35], [0.03, 4.96, 42.35], [6.49, 1.24, 42.35], [2.18, 1.24, 42.35], [4.34, 4.96, 39.7], [0.03, 4.96, 39.7], [6.49, 1.23, 39.7], [2.18, 1.23, 39.7], [2.18, 3.72, 38.81], [-2.12, 3.72, 38.81], [0.03, 7.45, 38.81], [-4.27, 7.45, 38.81], [2.17, 3.73, 36.15], [-2.13, 3.73, 36.16], [0.02, 7.45, 36.16], [-4.28, 7.45, 36.16], [4.33, 4.97, 35.28], [0.01, 4.97, 35.28], [6.48, 1.24, 35.25], [2.17, 1.23, 35.28], [4.24, 4.93, 32.63], [0.1, 4.92, 32.63], [6.47, 1.25, 32.61], [2.17, 1.34, 32.63], [-2.14, 3.75, 31.76], [-0.0, 7.45, 31.76], [-4.27, 7.45, 31.76]], "largest_force_eV_per_A": 0.074}, "notes_on_the_results": {"warnings": ["The slab of InAs carries a field, by which its levels are put 0.22 eV lower at the interface than in its middle. The values are less sure for that.", "r²SCAN all but closes InAs's gap, so its edges are less sure.", "The slab of CdSe carries a field, by which its levels are put 0.61 eV higher at the interface than in its middle. The values are less sure for that.", "Alone, the slab of CdSe has states deep in its gap, as a face that isn't fully reconstructed does. Its bare levels, the dipole and the work may therefore be far from a real surface's.", "In r²SCAN's narrower gaps the two crystals' bands overlap, so charge that passes between them may make the offsets too small."]}, "run_times": ["structure search with the learned potential PET-MAD and D3 (112 atoms): 304 s on 16 vCPUs (AMD EPYC).", "r²SCAN+rVV10 potentials and edges of a bulk crystal in our DFT code, 2 runs (2 to 4 atoms): 4 to 6 s each on 16 vCPUs (AMD EPYC).", "HSE06 band edges of a bulk crystal in our DFT code, 2 runs (2 to 4 atoms): 6 to 26 s each on 16 vCPUs (AMD EPYC, Intel Xeon).", "r²SCAN+rVV10 relaxation of a slab in our DFT code, 3 runs (56 to 112 atoms): 46 to 113 s each on 16 vCPUs (AMD EPYC, Intel Xeon).", "r²SCAN+rVV10 single point of a slab in our DFT code, 3 runs (56 to 112 atoms): 81 to 424 s each on 16 vCPUs (AMD EPYC, Intel Xeon)."]}